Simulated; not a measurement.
{"series": "Thermal ALD from Mo((CH3)3CN)2(N(CH3)2)2 and Si3H8", "what_changes": "the film or its face", "about": "These values are gathered from the members' own records, and the series may have further members that aren't given here. A pair of members is compared in the methods that have both. The methods disagree on it if two put it in opposite orders, each by more than any stated margin, and it's otherwise too close to tell if one is within that margin. Signs are counted likewise. A percentage is null where the mean size is within the margin. Agreement between methods doesn't show that they're right.", "quantities": [{"quantity": "the lowest temperature at which the precursor by itself goes on depositing its metal, or a carbide, nitride, oxide or phosphide of it, in K", "methods_and_checks": ["Our own mean-field simulations of thermal ALD on one face of the film, every 25 °C from 50 to 650 °C, with rate constants from plane-wave DFT: rev-vdW-DF2's structures and vibrations, and each functional's single points. Doses are 10 Pa of the precursor for 2 s and 100 Pa of each co-reactant for 10 s. optB88-vdW is close kin to rev-vdW-DF2, and RPBE has no dispersion, which can give a molecule a false barrier to landing. The model has only the film's own surface and buries free carbon only where a quantity says so, so it can miss the decomposition that ends a real window. It assumes that by-products never return, so that an uphill cycle can run, that a dose of Si or B limits itself, and that just one layer of a compound film can react in a cycle, and mixes freely. It also assumes that H and a co-reactant's own species don't crowd the precursor's, though in DFT's layers they do. Many windows rest on that, so a note gives rev-vdW-DF2's value with shared crowding where it differs. Each cycle has its own list of steps, whose choice can change a carbon-bearing precursor's growth hundreds of times, and decide whether there is any. A full layer can jam, since a step's products need their whole size in it, which can give a false lack of growth. Growth can be very sensitive to those sizes: making one residue 7% smaller cut one cycle's a hundredfold, and giving fragments that differ only in H their own sizes, in place of one, moved some onsets by over 200 K, in several functionals alike. Growth counts as the film's where it's near its composition, the precursor doesn't go on depositing with its residues, and no one foreign solid stays favoured, with over one atom a nm² of its foreign elements on the face, through all the doses (in unlimited growth, the precursor's) of the last cycle, or of most of the last ones where they swing. One usually is after some dose, so a real film may be impure. Growth doesn't count as self-limited where a longer dose of the precursor, or of a co-reactant with Al or Zn, was found to raise the deposit steeply, to several layers. All four functionals put every checked deposition from a halide, a carbonyl or RuO4 too far uphill, by about half of its enthalpy's mean size, so a lack of growth, or etching, may be false even where they agree. This model missed our pass mark against published processes (70% of each outcome right, and temperatures within 50 K, better than guessing their median and 75% in order). So did an earlier version, whose cases guided its changes. It ran at its own doses, on flat faces, and is fitted to no case, but wasn't built blind to any. Growth counted, self-limited or not, at any temperature that the paper tried, unless one foreign solid stayed favoured. The figures are rev-vdW-DF2's. Its new cases are too few for a pass. Of 6 processes that grew the metal, it grew it in 3, but all of those are just old cases with one more dose. In 6 that grew an oxide or a nitride, it grew no metal, but nothing else either. For 7 precursors, its temperatures of decomposition were a mean 219 K from the published ones (42% of the absolute temperature; +162 K with its sign), or 120 K (23%; +40 K) if their carbon can become graphite, against 85 K for guessing their median. Many of the published ones are only upper bounds, and one is disputed. On the old cases, which are no test of the changes, it grew the metal in 19 of the 24 that did (RPBE in 4, and rev-vdW-DF2 in 2 if every adsorbate crowds every other), and wrongly in 3 of the 11 that didn't. It was off by 78 K (16%; +58 K) in 18 lowest reported temperatures of growth, against 47 K for guessing, and by 267 K (50%; +255 K) in 8 of decomposition, or 126 K (24%; +37 K) with graphite, against 86 K. Temperatures outside 50 to 650 °C count as those ends, and without graphite 9 of the 15 precursors didn't decompose below 650 °C. Most of the processes that grew the metal burn the ligands of Ru, Rh or Ir, and none confirms the model's growth from a chloride, or of a silicide or an aluminide. The model also missed our pass mark on published processes for Co, Cu, Ni, Pt, W and four nitrides, with no silicide or aluminide among them. They were listed beforehand, but the model was then changed after runs on closely related cycles, and a few weren't calculated. In rev-vdW-DF2 it grew the metal in 13 of 15 that did (7 if every adsorbate crowds every other, and 4 in RPBE), though two of those were only a Cu precursor's own decomposition. The count stayed at 13 until more of nitrogen's steps were added, which made it 14, but that came after these results had been seen, so the gain is no test. It grew the metal in just 2 of 12 more that had been set aside as poorer tests. It grew a conducting nitride in 2 of 10 that did, and only from 450 °C. Of 28 that gave an oxide, another nitride or nothing, it wrongly grew the conductor in 11 (4 with that crowding), and nothing in 14. With O₂ or O₃ as the only co-reactant, all 12 processes of Co, Cu, Ni and W really gave oxides, but it gave the metal in 7. It was off by a mean 122 K (23% of the absolute temperature; +89 K with its sign) in 11 lowest reported temperatures of growth, most of all on the nitrides, against 79 K for guessing their median. In 11 temperatures of decomposition, many only bounds and none on Cu or Ni, it was off by 264 K (51%; +264 K), or 135 K (26%; +84 K) with graphite, against 66 K. Those figures count as 650 °C the 2 that didn't grow below that, and the 7 that didn't decompose (1 with graphite)."], "members": [{"member": "Mo₃Si(110)", "note": "No temperature can be given in RPBE. With shared crowding, 523 K. Any metal from the precursor by itself grows at this compound face's rates, though it would soon cover the face, so such growth may be false. The precursor's carbon has no sink in the model's main runs, so any that stays shuts the face, and limits the growth by assumption. A lack of deposition by the precursor alone, or a window's upper end, is therefore no sign that it's stable. In the other limit, if its carbon can also become graphite with no barrier, which may be too easy, the precursor alone first goes on depositing at 250 °C in rev-vdW-DF2. Only bare C atoms and chains become graphite, so any other fragments can jam the face, and delay that by over 100 K. Near or below the simulated amounts of N*, DFT's layers rebuild the face or react, so their saturation is unsure, and a real face may go on reacting.", "rev-vdW-DF2": 548.0, "optB88-vdW": 573.0}, {"member": "Mo₅Si₃(110)", "note": "No temperature can be given in RPBE. Any metal from the precursor by itself grows at this compound face's rates, though it would soon cover the face, so such growth may be false. The precursor's carbon has no sink in the model's main runs, so any that stays shuts the face, and limits the growth by assumption. A lack of deposition by the precursor alone, or a window's upper end, is therefore no sign that it's stable. In the other limit, if its carbon can also become graphite with no barrier, which may be too easy, the precursor alone first goes on depositing at 475 °C in rev-vdW-DF2. Only bare C atoms and chains become graphite, so any other fragments can jam the face, and delay that by over 100 K. Near or below the simulated amounts of N*, DFT's layers rebuild the face or react, so their saturation is unsure, and a real face may go on reacting.", "rev-vdW-DF2": 748.0, "optB88-vdW": 798.0}, {"member": "hexagonal MoSi₂(10-11)", "note": "No temperature can be given in RPBE. Any metal from the precursor by itself grows at this compound face's rates, though it would soon cover the face, so such growth may be false. The precursor's carbon has no sink in the model's main runs, so any that stays shuts the face, and limits the growth by assumption. A lack of deposition by the precursor alone, or a window's upper end, is therefore no sign that it's stable. In the other limit, if its carbon can also become graphite with no barrier, which may be too easy, the precursor alone first goes on depositing at 550 °C in rev-vdW-DF2. Only bare C atoms and chains become graphite, so any other fragments can jam the face, and delay that by over 100 K. Near or below the simulated amounts of N*, DFT's layers rebuild the face or react, so their saturation is unsure, and a real face may go on reacting.", "r²SCAN+rVV10": 923.0}, {"member": "tetragonal MoSi₂(110)", "note": "No temperature can be given in rev-vdW-DF2, r²SCAN+rVV10 and RPBE. With shared crowding, 923 K. Any metal from the precursor by itself grows at this compound face's rates, though it would soon cover the face, so such growth may be false. The precursor's carbon has no sink in the model's main runs, so any that stays shuts the face, and limits the growth by assumption. A lack of deposition by the precursor alone, or a window's upper end, is therefore no sign that it's stable. In the other limit, if its carbon can also become graphite with no barrier, which may be too easy, the precursor alone first goes on depositing at 400 °C in rev-vdW-DF2. Only bare C atoms and chains become graphite, so any other fragments can jam the face, and delay that by over 100 K. Near or below the simulated amounts of N*, DFT's layers rebuild the face or react, so their saturation is unsure, and a real face may go on reacting.", "optB88-vdW": 898.0}, {"member": "tetragonal MoSi₂(112)", "note": "No temperature can be given in RPBE. With shared crowding, 573 K. Any metal from the precursor by itself grows at this compound face's rates, though it would soon cover the face, so such growth may be false. The precursor's carbon has no sink in the model's main runs, so any that stays shuts the face, and limits the growth by assumption. A lack of deposition by the precursor alone, or a window's upper end, is therefore no sign that it's stable. In the other limit, if its carbon can also become graphite with no barrier, which may be too easy, the precursor alone first goes on depositing at 500 °C in rev-vdW-DF2. Only bare C atoms and chains become graphite, so any other fragments can jam the face, and delay that by over 100 K. Near or below the simulated amounts of N*, DFT's layers rebuild the face or react, so their saturation is unsure, and a real face may go on reacting.", "rev-vdW-DF2": 773.0, "r²SCAN+rVV10": 523.0, "optB88-vdW": 798.0}]}, {"quantity": "the lowest temperature at which one dose of the precursor by itself leaves a C atom a nm² in broken ligands, in K", "methods_and_checks": ["Our own mean-field simulations of thermal ALD on one face of the film, every 25 °C from 50 to 650 °C, with rate constants from plane-wave DFT: rev-vdW-DF2's structures and vibrations, and each functional's single points. Doses are 10 Pa of the precursor for 2 s and 100 Pa of each co-reactant for 10 s. optB88-vdW is close kin to rev-vdW-DF2, and RPBE has no dispersion, which can give a molecule a false barrier to landing. The model has only the film's own surface and buries free carbon only where a quantity says so, so it can miss the decomposition that ends a real window. It assumes that by-products never return, so that an uphill cycle can run, that a dose of Si or B limits itself, and that just one layer of a compound film can react in a cycle, and mixes freely. It also assumes that H and a co-reactant's own species don't crowd the precursor's, though in DFT's layers they do. Many windows rest on that, so a note gives rev-vdW-DF2's value with shared crowding where it differs. Each cycle has its own list of steps, whose choice can change a carbon-bearing precursor's growth hundreds of times, and decide whether there is any. A full layer can jam, since a step's products need their whole size in it, which can give a false lack of growth. Growth can be very sensitive to those sizes: making one residue 7% smaller cut one cycle's a hundredfold, and giving fragments that differ only in H their own sizes, in place of one, moved some onsets by over 200 K, in several functionals alike. Growth counts as the film's where it's near its composition, the precursor doesn't go on depositing with its residues, and no one foreign solid stays favoured, with over one atom a nm² of its foreign elements on the face, through all the doses (in unlimited growth, the precursor's) of the last cycle, or of most of the last ones where they swing. One usually is after some dose, so a real film may be impure. Growth doesn't count as self-limited where a longer dose of the precursor, or of a co-reactant with Al or Zn, was found to raise the deposit steeply, to several layers. All four functionals put every checked deposition from a halide, a carbonyl or RuO4 too far uphill, by about half of its enthalpy's mean size, so a lack of growth, or etching, may be false even where they agree. This model missed our pass mark against published processes (70% of each outcome right, and temperatures within 50 K, better than guessing their median and 75% in order). So did an earlier version, whose cases guided its changes. It ran at its own doses, on flat faces, and is fitted to no case, but wasn't built blind to any. Growth counted, self-limited or not, at any temperature that the paper tried, unless one foreign solid stayed favoured. The figures are rev-vdW-DF2's. Its new cases are too few for a pass. Of 6 processes that grew the metal, it grew it in 3, but all of those are just old cases with one more dose. In 6 that grew an oxide or a nitride, it grew no metal, but nothing else either. For 7 precursors, its temperatures of decomposition were a mean 219 K from the published ones (42% of the absolute temperature; +162 K with its sign), or 120 K (23%; +40 K) if their carbon can become graphite, against 85 K for guessing their median. Many of the published ones are only upper bounds, and one is disputed. On the old cases, which are no test of the changes, it grew the metal in 19 of the 24 that did (RPBE in 4, and rev-vdW-DF2 in 2 if every adsorbate crowds every other), and wrongly in 3 of the 11 that didn't. It was off by 78 K (16%; +58 K) in 18 lowest reported temperatures of growth, against 47 K for guessing, and by 267 K (50%; +255 K) in 8 of decomposition, or 126 K (24%; +37 K) with graphite, against 86 K. Temperatures outside 50 to 650 °C count as those ends, and without graphite 9 of the 15 precursors didn't decompose below 650 °C. Most of the processes that grew the metal burn the ligands of Ru, Rh or Ir, and none confirms the model's growth from a chloride, or of a silicide or an aluminide. The model also missed our pass mark on published processes for Co, Cu, Ni, Pt, W and four nitrides, with no silicide or aluminide among them. They were listed beforehand, but the model was then changed after runs on closely related cycles, and a few weren't calculated. In rev-vdW-DF2 it grew the metal in 13 of 15 that did (7 if every adsorbate crowds every other, and 4 in RPBE), though two of those were only a Cu precursor's own decomposition. The count stayed at 13 until more of nitrogen's steps were added, which made it 14, but that came after these results had been seen, so the gain is no test. It grew the metal in just 2 of 12 more that had been set aside as poorer tests. It grew a conducting nitride in 2 of 10 that did, and only from 450 °C. Of 28 that gave an oxide, another nitride or nothing, it wrongly grew the conductor in 11 (4 with that crowding), and nothing in 14. With O₂ or O₃ as the only co-reactant, all 12 processes of Co, Cu, Ni and W really gave oxides, but it gave the metal in 7. It was off by a mean 122 K (23% of the absolute temperature; +89 K with its sign) in 11 lowest reported temperatures of growth, most of all on the nitrides, against 79 K for guessing their median. In 11 temperatures of decomposition, many only bounds and none on Cu or Ni, it was off by 264 K (51%; +264 K), or 135 K (26%; +84 K) with graphite, against 66 K. Those figures count as 650 °C the 2 that didn't grow below that, and the 7 that didn't decompose (1 with graphite)."], "members": [{"member": "Mo₃Si(110)", "note": "None up to 923 K in RPBE. Perhaps lower in rev-vdW-DF2. Any metal from the precursor by itself grows at this compound face's rates, though it would soon cover the face, so such growth may be false. The precursor's carbon has no sink in the model's main runs, so any that stays shuts the face, and limits the growth by assumption. A lack of deposition by the precursor alone, or a window's upper end, is therefore no sign that it's stable. In the other limit, if its carbon can also become graphite with no barrier, which may be too easy, the precursor alone first goes on depositing at 250 °C in rev-vdW-DF2. Only bare C atoms and chains become graphite, so any other fragments can jam the face, and delay that by over 100 K. Near or below the simulated amounts of N*, DFT's layers rebuild the face or react, so their saturation is unsure, and a real face may go on reacting.", "rev-vdW-DF2": 323.0, "r²SCAN+rVV10": 348.0, "optB88-vdW": 348.0}, {"member": "Mo₅Si₃(110)", "note": "None up to 923 K in RPBE. Perhaps lower in rev-vdW-DF2, r²SCAN+rVV10 and optB88-vdW. Any metal from the precursor by itself grows at this compound face's rates, though it would soon cover the face, so such growth may be false. The precursor's carbon has no sink in the model's main runs, so any that stays shuts the face, and limits the growth by assumption. A lack of deposition by the precursor alone, or a window's upper end, is therefore no sign that it's stable. In the other limit, if its carbon can also become graphite with no barrier, which may be too easy, the precursor alone first goes on depositing at 475 °C in rev-vdW-DF2. Only bare C atoms and chains become graphite, so any other fragments can jam the face, and delay that by over 100 K. Near or below the simulated amounts of N*, DFT's layers rebuild the face or react, so their saturation is unsure, and a real face may go on reacting.", "rev-vdW-DF2": 323.0, "r²SCAN+rVV10": 323.0, "optB88-vdW": 323.0}, {"member": "hexagonal MoSi₂(10-11)", "note": "None up to 923 K in RPBE. Perhaps lower in rev-vdW-DF2, r²SCAN+rVV10 and optB88-vdW. Any metal from the precursor by itself grows at this compound face's rates, though it would soon cover the face, so such growth may be false. The precursor's carbon has no sink in the model's main runs, so any that stays shuts the face, and limits the growth by assumption. A lack of deposition by the precursor alone, or a window's upper end, is therefore no sign that it's stable. In the other limit, if its carbon can also become graphite with no barrier, which may be too easy, the precursor alone first goes on depositing at 550 °C in rev-vdW-DF2. Only bare C atoms and chains become graphite, so any other fragments can jam the face, and delay that by over 100 K. Near or below the simulated amounts of N*, DFT's layers rebuild the face or react, so their saturation is unsure, and a real face may go on reacting.", "rev-vdW-DF2": 323.0, "r²SCAN+rVV10": 323.0, "optB88-vdW": 323.0}, {"member": "tetragonal MoSi₂(110)", "note": "None up to 923 K in RPBE. Perhaps lower in rev-vdW-DF2, r²SCAN+rVV10 and optB88-vdW. Any metal from the precursor by itself grows at this compound face's rates, though it would soon cover the face, so such growth may be false. The precursor's carbon has no sink in the model's main runs, so any that stays shuts the face, and limits the growth by assumption. A lack of deposition by the precursor alone, or a window's upper end, is therefore no sign that it's stable. In the other limit, if its carbon can also become graphite with no barrier, which may be too easy, the precursor alone first goes on depositing at 400 °C in rev-vdW-DF2. Only bare C atoms and chains become graphite, so any other fragments can jam the face, and delay that by over 100 K. Near or below the simulated amounts of N*, DFT's layers rebuild the face or react, so their saturation is unsure, and a real face may go on reacting.", "rev-vdW-DF2": 323.0, "r²SCAN+rVV10": 323.0, "optB88-vdW": 323.0}, {"member": "tetragonal MoSi₂(112)", "note": "None up to 923 K in rev-vdW-DF2, r²SCAN+rVV10, optB88-vdW and RPBE. Any metal from the precursor by itself grows at this compound face's rates, though it would soon cover the face, so such growth may be false. The precursor's carbon has no sink in the model's main runs, so any that stays shuts the face, and limits the growth by assumption. A lack of deposition by the precursor alone, or a window's upper end, is therefore no sign that it's stable. In the other limit, if its carbon can also become graphite with no barrier, which may be too easy, the precursor alone first goes on depositing at 500 °C in rev-vdW-DF2. Only bare C atoms and chains become graphite, so any other fragments can jam the face, and delay that by over 100 K. Near or below the simulated amounts of N*, DFT's layers rebuild the face or react, so their saturation is unsure, and a real face may go on reacting."}], "agreement": {"margin": 25.0, "all methods": {"on_each_member's_sign": {"agree": 4, "disagree": 0}, "on_each_pair's_order": {"agree": 0, "disagree": 0, "too_close_to_tell": 6}}, "r²SCAN+rVV10 against rev-vdW-DF2": {"on_each_member's_sign": {"agree": 4, "disagree": 0}, "on_each_pair's_order": {"agree": 0, "disagree": 0, "too_close_to_tell": 6}, "mean_difference": 6.25, "mean_absolute_difference_as_percent_of_the_mean_size": 1.9, "mean_absolute_difference_in_changes_between_members_as_percent_of_their_mean_size": null}, "optB88-vdW against rev-vdW-DF2": {"on_each_member's_sign": {"agree": 4, "disagree": 0}, "on_each_pair's_order": {"agree": 0, "disagree": 0, "too_close_to_tell": 6}, "mean_difference": 6.25, "mean_absolute_difference_as_percent_of_the_mean_size": 1.9, "mean_absolute_difference_in_changes_between_members_as_percent_of_their_mean_size": null}}}, {"quantity": "the lowest temperature at which the precursor by itself goes on depositing if its carbon can also become graphite with no barrier, in K", "methods_and_checks": ["Our own mean-field simulations of thermal ALD on one face of the film, every 25 °C from 50 to 650 °C, with rate constants from plane-wave DFT: rev-vdW-DF2's structures and vibrations, and each functional's single points. Doses are 10 Pa of the precursor for 2 s and 100 Pa of each co-reactant for 10 s. optB88-vdW is close kin to rev-vdW-DF2, and RPBE has no dispersion, which can give a molecule a false barrier to landing. The model has only the film's own surface and buries free carbon only where a quantity says so, so it can miss the decomposition that ends a real window. It assumes that by-products never return, so that an uphill cycle can run, that a dose of Si or B limits itself, and that just one layer of a compound film can react in a cycle, and mixes freely. It also assumes that H and a co-reactant's own species don't crowd the precursor's, though in DFT's layers they do. Many windows rest on that, so a note gives rev-vdW-DF2's value with shared crowding where it differs. Each cycle has its own list of steps, whose choice can change a carbon-bearing precursor's growth hundreds of times, and decide whether there is any. A full layer can jam, since a step's products need their whole size in it, which can give a false lack of growth. Growth can be very sensitive to those sizes: making one residue 7% smaller cut one cycle's a hundredfold, and giving fragments that differ only in H their own sizes, in place of one, moved some onsets by over 200 K, in several functionals alike. Growth counts as the film's where it's near its composition, the precursor doesn't go on depositing with its residues, and no one foreign solid stays favoured, with over one atom a nm² of its foreign elements on the face, through all the doses (in unlimited growth, the precursor's) of the last cycle, or of most of the last ones where they swing. One usually is after some dose, so a real film may be impure. Growth doesn't count as self-limited where a longer dose of the precursor, or of a co-reactant with Al or Zn, was found to raise the deposit steeply, to several layers. All four functionals put every checked deposition from a halide, a carbonyl or RuO4 too far uphill, by about half of its enthalpy's mean size, so a lack of growth, or etching, may be false even where they agree. This model missed our pass mark against published processes (70% of each outcome right, and temperatures within 50 K, better than guessing their median and 75% in order). So did an earlier version, whose cases guided its changes. It ran at its own doses, on flat faces, and is fitted to no case, but wasn't built blind to any. Growth counted, self-limited or not, at any temperature that the paper tried, unless one foreign solid stayed favoured. The figures are rev-vdW-DF2's. Its new cases are too few for a pass. Of 6 processes that grew the metal, it grew it in 3, but all of those are just old cases with one more dose. In 6 that grew an oxide or a nitride, it grew no metal, but nothing else either. For 7 precursors, its temperatures of decomposition were a mean 219 K from the published ones (42% of the absolute temperature; +162 K with its sign), or 120 K (23%; +40 K) if their carbon can become graphite, against 85 K for guessing their median. Many of the published ones are only upper bounds, and one is disputed. On the old cases, which are no test of the changes, it grew the metal in 19 of the 24 that did (RPBE in 4, and rev-vdW-DF2 in 2 if every adsorbate crowds every other), and wrongly in 3 of the 11 that didn't. It was off by 78 K (16%; +58 K) in 18 lowest reported temperatures of growth, against 47 K for guessing, and by 267 K (50%; +255 K) in 8 of decomposition, or 126 K (24%; +37 K) with graphite, against 86 K. Temperatures outside 50 to 650 °C count as those ends, and without graphite 9 of the 15 precursors didn't decompose below 650 °C. Most of the processes that grew the metal burn the ligands of Ru, Rh or Ir, and none confirms the model's growth from a chloride, or of a silicide or an aluminide. The model also missed our pass mark on published processes for Co, Cu, Ni, Pt, W and four nitrides, with no silicide or aluminide among them. They were listed beforehand, but the model was then changed after runs on closely related cycles, and a few weren't calculated. In rev-vdW-DF2 it grew the metal in 13 of 15 that did (7 if every adsorbate crowds every other, and 4 in RPBE), though two of those were only a Cu precursor's own decomposition. The count stayed at 13 until more of nitrogen's steps were added, which made it 14, but that came after these results had been seen, so the gain is no test. It grew the metal in just 2 of 12 more that had been set aside as poorer tests. It grew a conducting nitride in 2 of 10 that did, and only from 450 °C. Of 28 that gave an oxide, another nitride or nothing, it wrongly grew the conductor in 11 (4 with that crowding), and nothing in 14. With O₂ or O₃ as the only co-reactant, all 12 processes of Co, Cu, Ni and W really gave oxides, but it gave the metal in 7. It was off by a mean 122 K (23% of the absolute temperature; +89 K with its sign) in 11 lowest reported temperatures of growth, most of all on the nitrides, against 79 K for guessing their median. In 11 temperatures of decomposition, many only bounds and none on Cu or Ni, it was off by 264 K (51%; +264 K), or 135 K (26%; +84 K) with graphite, against 66 K. Those figures count as 650 °C the 2 that didn't grow below that, and the 7 that didn't decompose (1 with graphite)."], "members": [{"member": "Mo₃Si(110)", "note": "No temperature can be given in RPBE. Any metal from the precursor by itself grows at this compound face's rates, though it would soon cover the face, so such growth may be false. The precursor's carbon has no sink in the model's main runs, so any that stays shuts the face, and limits the growth by assumption. A lack of deposition by the precursor alone, or a window's upper end, is therefore no sign that it's stable. In the other limit, if its carbon can also become graphite with no barrier, which may be too easy, the precursor alone first goes on depositing at 250 °C in rev-vdW-DF2. Only bare C atoms and chains become graphite, so any other fragments can jam the face, and delay that by over 100 K. Near or below the simulated amounts of N*, DFT's layers rebuild the face or react, so their saturation is unsure, and a real face may go on reacting.", "rev-vdW-DF2": 523.0, "optB88-vdW": 573.0}, {"member": "Mo₅Si₃(110)", "note": "No temperature can be given in RPBE. Any metal from the precursor by itself grows at this compound face's rates, though it would soon cover the face, so such growth may be false. The precursor's carbon has no sink in the model's main runs, so any that stays shuts the face, and limits the growth by assumption. A lack of deposition by the precursor alone, or a window's upper end, is therefore no sign that it's stable. In the other limit, if its carbon can also become graphite with no barrier, which may be too easy, the precursor alone first goes on depositing at 475 °C in rev-vdW-DF2. Only bare C atoms and chains become graphite, so any other fragments can jam the face, and delay that by over 100 K. Near or below the simulated amounts of N*, DFT's layers rebuild the face or react, so their saturation is unsure, and a real face may go on reacting.", "rev-vdW-DF2": 748.0, "optB88-vdW": 798.0}, {"member": "hexagonal MoSi₂(10-11)", "note": "No temperature can be given in RPBE. Any metal from the precursor by itself grows at this compound face's rates, though it would soon cover the face, so such growth may be false. The precursor's carbon has no sink in the model's main runs, so any that stays shuts the face, and limits the growth by assumption. A lack of deposition by the precursor alone, or a window's upper end, is therefore no sign that it's stable. In the other limit, if its carbon can also become graphite with no barrier, which may be too easy, the precursor alone first goes on depositing at 550 °C in rev-vdW-DF2. Only bare C atoms and chains become graphite, so any other fragments can jam the face, and delay that by over 100 K. Near or below the simulated amounts of N*, DFT's layers rebuild the face or react, so their saturation is unsure, and a real face may go on reacting.", "r²SCAN+rVV10": 923.0}, {"member": "tetragonal MoSi₂(110)", "note": "No temperature can be given in RPBE. Any metal from the precursor by itself grows at this compound face's rates, though it would soon cover the face, so such growth may be false. The precursor's carbon has no sink in the model's main runs, so any that stays shuts the face, and limits the growth by assumption. A lack of deposition by the precursor alone, or a window's upper end, is therefore no sign that it's stable. In the other limit, if its carbon can also become graphite with no barrier, which may be too easy, the precursor alone first goes on depositing at 400 °C in rev-vdW-DF2. Only bare C atoms and chains become graphite, so any other fragments can jam the face, and delay that by over 100 K. Near or below the simulated amounts of N*, DFT's layers rebuild the face or react, so their saturation is unsure, and a real face may go on reacting.", "rev-vdW-DF2": 673.0, "r²SCAN+rVV10": 873.0, "optB88-vdW": 673.0}, {"member": "tetragonal MoSi₂(112)", "note": "No temperature can be given in RPBE. With shared crowding, 573 K. Any metal from the precursor by itself grows at this compound face's rates, though it would soon cover the face, so such growth may be false. The precursor's carbon has no sink in the model's main runs, so any that stays shuts the face, and limits the growth by assumption. A lack of deposition by the precursor alone, or a window's upper end, is therefore no sign that it's stable. In the other limit, if its carbon can also become graphite with no barrier, which may be too easy, the precursor alone first goes on depositing at 500 °C in rev-vdW-DF2. Only bare C atoms and chains become graphite, so any other fragments can jam the face, and delay that by over 100 K. Near or below the simulated amounts of N*, DFT's layers rebuild the face or react, so their saturation is unsure, and a real face may go on reacting.", "rev-vdW-DF2": 773.0, "r²SCAN+rVV10": 523.0, "optB88-vdW": 798.0}]}, {"quantity": "the width of the film's window of self-limited growth up to 400 °C, in K (25 for each temperature in it)", "methods_and_checks": ["Our own mean-field simulations of thermal ALD on one face of the film, every 25 °C from 50 to 650 °C, with rate constants from plane-wave DFT: rev-vdW-DF2's structures and vibrations, and each functional's single points. Doses are 10 Pa of the precursor for 2 s and 100 Pa of each co-reactant for 10 s. optB88-vdW is close kin to rev-vdW-DF2, and RPBE has no dispersion, which can give a molecule a false barrier to landing. The model has only the film's own surface and buries free carbon only where a quantity says so, so it can miss the decomposition that ends a real window. It assumes that by-products never return, so that an uphill cycle can run, that a dose of Si or B limits itself, and that just one layer of a compound film can react in a cycle, and mixes freely. It also assumes that H and a co-reactant's own species don't crowd the precursor's, though in DFT's layers they do. Many windows rest on that, so a note gives rev-vdW-DF2's value with shared crowding where it differs. Each cycle has its own list of steps, whose choice can change a carbon-bearing precursor's growth hundreds of times, and decide whether there is any. A full layer can jam, since a step's products need their whole size in it, which can give a false lack of growth. Growth can be very sensitive to those sizes: making one residue 7% smaller cut one cycle's a hundredfold, and giving fragments that differ only in H their own sizes, in place of one, moved some onsets by over 200 K, in several functionals alike. Growth counts as the film's where it's near its composition, the precursor doesn't go on depositing with its residues, and no one foreign solid stays favoured, with over one atom a nm² of its foreign elements on the face, through all the doses (in unlimited growth, the precursor's) of the last cycle, or of most of the last ones where they swing. One usually is after some dose, so a real film may be impure. Growth doesn't count as self-limited where a longer dose of the precursor, or of a co-reactant with Al or Zn, was found to raise the deposit steeply, to several layers. All four functionals put every checked deposition from a halide, a carbonyl or RuO4 too far uphill, by about half of its enthalpy's mean size, so a lack of growth, or etching, may be false even where they agree. This model missed our pass mark against published processes (70% of each outcome right, and temperatures within 50 K, better than guessing their median and 75% in order). So did an earlier version, whose cases guided its changes. It ran at its own doses, on flat faces, and is fitted to no case, but wasn't built blind to any. Growth counted, self-limited or not, at any temperature that the paper tried, unless one foreign solid stayed favoured. The figures are rev-vdW-DF2's. Its new cases are too few for a pass. Of 6 processes that grew the metal, it grew it in 3, but all of those are just old cases with one more dose. In 6 that grew an oxide or a nitride, it grew no metal, but nothing else either. For 7 precursors, its temperatures of decomposition were a mean 219 K from the published ones (42% of the absolute temperature; +162 K with its sign), or 120 K (23%; +40 K) if their carbon can become graphite, against 85 K for guessing their median. Many of the published ones are only upper bounds, and one is disputed. On the old cases, which are no test of the changes, it grew the metal in 19 of the 24 that did (RPBE in 4, and rev-vdW-DF2 in 2 if every adsorbate crowds every other), and wrongly in 3 of the 11 that didn't. It was off by 78 K (16%; +58 K) in 18 lowest reported temperatures of growth, against 47 K for guessing, and by 267 K (50%; +255 K) in 8 of decomposition, or 126 K (24%; +37 K) with graphite, against 86 K. Temperatures outside 50 to 650 °C count as those ends, and without graphite 9 of the 15 precursors didn't decompose below 650 °C. Most of the processes that grew the metal burn the ligands of Ru, Rh or Ir, and none confirms the model's growth from a chloride, or of a silicide or an aluminide. The model also missed our pass mark on published processes for Co, Cu, Ni, Pt, W and four nitrides, with no silicide or aluminide among them. They were listed beforehand, but the model was then changed after runs on closely related cycles, and a few weren't calculated. In rev-vdW-DF2 it grew the metal in 13 of 15 that did (7 if every adsorbate crowds every other, and 4 in RPBE), though two of those were only a Cu precursor's own decomposition. The count stayed at 13 until more of nitrogen's steps were added, which made it 14, but that came after these results had been seen, so the gain is no test. It grew the metal in just 2 of 12 more that had been set aside as poorer tests. It grew a conducting nitride in 2 of 10 that did, and only from 450 °C. Of 28 that gave an oxide, another nitride or nothing, it wrongly grew the conductor in 11 (4 with that crowding), and nothing in 14. With O₂ or O₃ as the only co-reactant, all 12 processes of Co, Cu, Ni and W really gave oxides, but it gave the metal in 7. It was off by a mean 122 K (23% of the absolute temperature; +89 K with its sign) in 11 lowest reported temperatures of growth, most of all on the nitrides, against 79 K for guessing their median. In 11 temperatures of decomposition, many only bounds and none on Cu or Ni, it was off by 264 K (51%; +264 K), or 135 K (26%; +84 K) with graphite, against 66 K. Those figures count as 650 °C the 2 that didn't grow below that, and the 7 that didn't decompose (1 with graphite)."], "members": [{"member": "Mo₃Si(110)", "note": "Any metal from the precursor by itself grows at this compound face's rates, though it would soon cover the face, so such growth may be false. The precursor's carbon has no sink in the model's main runs, so any that stays shuts the face, and limits the growth by assumption. A lack of deposition by the precursor alone, or a window's upper end, is therefore no sign that it's stable. In the other limit, if its carbon can also become graphite with no barrier, which may be too easy, the precursor alone first goes on depositing at 250 °C in rev-vdW-DF2. Only bare C atoms and chains become graphite, so any other fragments can jam the face, and delay that by over 100 K. Near or below the simulated amounts of N*, DFT's layers rebuild the face or react, so their saturation is unsure, and a real face may go on reacting.", "rev-vdW-DF2": 0.0, "r²SCAN+rVV10": 0.0, "optB88-vdW": 0.0, "RPBE": 0.0}, {"member": "Mo₅Si₃(110)", "note": "Any metal from the precursor by itself grows at this compound face's rates, though it would soon cover the face, so such growth may be false. The precursor's carbon has no sink in the model's main runs, so any that stays shuts the face, and limits the growth by assumption. A lack of deposition by the precursor alone, or a window's upper end, is therefore no sign that it's stable. In the other limit, if its carbon can also become graphite with no barrier, which may be too easy, the precursor alone first goes on depositing at 475 °C in rev-vdW-DF2. Only bare C atoms and chains become graphite, so any other fragments can jam the face, and delay that by over 100 K. Near or below the simulated amounts of N*, DFT's layers rebuild the face or react, so their saturation is unsure, and a real face may go on reacting.", "rev-vdW-DF2": 0.0, "r²SCAN+rVV10": 0.0, "optB88-vdW": 0.0, "RPBE": 0.0}, {"member": "hexagonal MoSi₂(10-11)", "note": "Any metal from the precursor by itself grows at this compound face's rates, though it would soon cover the face, so such growth may be false. The precursor's carbon has no sink in the model's main runs, so any that stays shuts the face, and limits the growth by assumption. A lack of deposition by the precursor alone, or a window's upper end, is therefore no sign that it's stable. In the other limit, if its carbon can also become graphite with no barrier, which may be too easy, the precursor alone first goes on depositing at 550 °C in rev-vdW-DF2. Only bare C atoms and chains become graphite, so any other fragments can jam the face, and delay that by over 100 K. At 225 °C in r²SCAN+rVV10 the cycles don't settle, but swing, and their mean is given. Such swings need the model's uniform layer, and may not be real. Near or below the simulated amounts of N*, DFT's layers rebuild the face or react, so their saturation is unsure, and a real face may go on reacting.", "rev-vdW-DF2": 0.0, "r²SCAN+rVV10": 0.0, "optB88-vdW": 0.0, "RPBE": 0.0}, {"member": "tetragonal MoSi₂(110)", "note": "Any metal from the precursor by itself grows at this compound face's rates, though it would soon cover the face, so such growth may be false. The precursor's carbon has no sink in the model's main runs, so any that stays shuts the face, and limits the growth by assumption. A lack of deposition by the precursor alone, or a window's upper end, is therefore no sign that it's stable. In the other limit, if its carbon can also become graphite with no barrier, which may be too easy, the precursor alone first goes on depositing at 400 °C in rev-vdW-DF2. Only bare C atoms and chains become graphite, so any other fragments can jam the face, and delay that by over 100 K. Near or below the simulated amounts of N*, DFT's layers rebuild the face or react, so their saturation is unsure, and a real face may go on reacting.", "rev-vdW-DF2": 0.0, "r²SCAN+rVV10": 0.0, "optB88-vdW": 0.0, "RPBE": 0.0}, {"member": "tetragonal MoSi₂(112)", "note": "Any metal from the precursor by itself grows at this compound face's rates, though it would soon cover the face, so such growth may be false. The precursor's carbon has no sink in the model's main runs, so any that stays shuts the face, and limits the growth by assumption. A lack of deposition by the precursor alone, or a window's upper end, is therefore no sign that it's stable. In the other limit, if its carbon can also become graphite with no barrier, which may be too easy, the precursor alone first goes on depositing at 500 °C in rev-vdW-DF2. Only bare C atoms and chains become graphite, so any other fragments can jam the face, and delay that by over 100 K. Near or below the simulated amounts of N* and Si*, DFT's layers rebuild the face or react, so their saturation is unsure, and a real face may go on reacting.", "rev-vdW-DF2": 0.0, "r²SCAN+rVV10": 0.0, "optB88-vdW": 0.0, "RPBE": 0.0}], "agreement": {"margin": 25.0, "all methods but RPBE": {"on_each_member's_sign": {"agree": 0, "disagree": 0, "too_close_to_tell": 5}, "on_each_pair's_order": {"agree": 0, "disagree": 0, "too_close_to_tell": 10}}, "all methods": {"on_each_member's_sign": {"agree": 0, "disagree": 0, "too_close_to_tell": 5}, "on_each_pair's_order": {"agree": 0, "disagree": 0, "too_close_to_tell": 10}}, "r²SCAN+rVV10 against rev-vdW-DF2": {"on_each_member's_sign": {"agree": 0, "disagree": 0, "too_close_to_tell": 5}, "on_each_pair's_order": {"agree": 0, "disagree": 0, "too_close_to_tell": 10}, "mean_difference": 0.0, "mean_absolute_difference_as_percent_of_the_mean_size": null, "mean_absolute_difference_in_changes_between_members_as_percent_of_their_mean_size": null}, "optB88-vdW against rev-vdW-DF2": {"on_each_member's_sign": {"agree": 0, "disagree": 0, "too_close_to_tell": 5}, "on_each_pair's_order": {"agree": 0, "disagree": 0, "too_close_to_tell": 10}, "mean_difference": 0.0, "mean_absolute_difference_as_percent_of_the_mean_size": null, "mean_absolute_difference_in_changes_between_members_as_percent_of_their_mean_size": null}, "RPBE against rev-vdW-DF2": {"on_each_member's_sign": {"agree": 0, "disagree": 0, "too_close_to_tell": 5}, "on_each_pair's_order": {"agree": 0, "disagree": 0, "too_close_to_tell": 10}, "mean_difference": 0.0, "mean_absolute_difference_as_percent_of_the_mean_size": null, "mean_absolute_difference_in_changes_between_members_as_percent_of_their_mean_size": null}}}]}